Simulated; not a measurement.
{"formula": "SrLaSi2", "space_group": "Cmcm", "property": "magnetic ground state among collinear orders", "method": {"name": "r²SCAN", "program": "dft", "known_error": "On metals with no moment on V to Ni or in an f shell in our tests, it told rightly whether a magnet has a net moment or is an antiferromagnet in 4 of 7, gave moments to 7 of 18 that have no magnetic order, and made weak magnets' moments several times too large. Its competing phases and elements may have used any of our builds. Put on one zero, their energies agreed within 0.13 meV per atom in nine of ten, but about one magnetic run in fifty ended in another state."}, "notes": ["The moments are spins alone, and a site's is that within a sphere whose radius is about 0.4 of its atom's shortest bond.", "r²SCAN can give a metal moments that are too large, or that the real one lacks, and can choose the wrong order."], "caution": "Some of these results are doubtful; see the notes after them.", "values": {"magnetic_order": "antiferromagnetic", "kind_of_order_is_decided_in_this_method": true, "net_moment_μB_per_formula_unit": 0.0, "site_moments_μB": {"La": [0.07, -0.07]}, "list_of_orders": [{"order": "the ground state's order", "energy_meV_per_magnetic_atom": -29}, {"order": "parallel spins", "energy_meV_per_magnetic_atom": 0}, {"order": "no moments", "energy_meV_per_magnetic_atom": 19.4}]}, "structure": {"cell": {"a": 4.622, "b": 14.135, "c": 6.697}, "sites": [["Sr", "4c", 0, 0.2238, 0.25], ["La", "4c", 0, 0.9503, 0.25], ["Si", "8f", 0, 0.4184, 0.5674]], "relaxed_in": "r²SCAN", "starting_structure": "a guess, made by putting other elements into another crystal's structure, and relaxing or resizing it with learned potentials"}, "ground_state": {"method": "r²SCAN", "program": "dft", "energy_above_hull_meV_per_atom": 0}, "notes_on_the_results": {"notes": ["By their coarse meshes of k-points, the list's energies can be several meV off.", "Spins are parallel out to 3.63 Å, and opposed in all of the La–La pairs at 4.62 Å and in all at 5.88 Å. The spins form alternating (110) layers, 4.4 Å apart.", "This is the lowest state found from seven collinear starts. The list's distances and energies, per La, are from rougher runs with fewer k-points, on the structure relaxed from parallel spins. With the two compared states relaxed and with the full k-points, this state lies 28 meV per La below parallel spins. Most of the moment lies outside the spheres of the atoms that count as magnetic, so these energies aren't couplings between those atoms' spins. The list leaves out further states, from −23 up."]}}